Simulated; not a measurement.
{"material": "Fm-3m Na₂Se(111) on I-42d CdSiAs₂(110)", "family": "junctions of semiconductors and insulators", "design": {"substrate": "CdSiAs2", "film": "Na2Se", "fit": 1}, "method": "One abrupt interface between two stoichiometric slabs in vacuum, at 0 K, with the film strained to the substrate. Indices are on the axes of each space group's standard setting. Each crystal was relaxed beforehand in r²SCAN+rVV10 in VASP. The learned potential PET-MAD ranked its faces and endings, and with D3 chose the arrangement, and but for magnetic metals and some other magnets set the film's thinning and inner displacements and each slab's far face, which DFT holds as they are. r²SCAN+rVV10 in our DFT code (PAW, 480 eV, dipole correction) relaxed up to 6 Å on each side of the interface, and the same atoms of each slab alone, for up to three pairs of endings. The values are those of the pair with the highest work of separation less the cost of its two cuts, which is the potential's less what the bare slabs gain in DFT. Band edges are those of the unstrained bulk crystals in HSE06, plus any spin–orbit shift from r²SCAN in VASP, lined up by the atoms' potentials in each slab's middle, and followed to the interface along any field there.", "check_against_measurements": {"summary": "The valence offsets were compared with published measurements on 103 pairs, whatever face was measured, and the conduction offsets on 40, many of them derived from measured gaps. They were 0.91 and 0.93 eV off (root mean square). Half of the valence offsets were within 0.38 eV, but 19 missed by over 1 eV, and the worst by 3.9 eV. Sorted afterwards, those with a face that is said to be made neutral by a partly filled plane, or with a warning of a field, did no better than predicting no change, and those with a gap of over 6 eV were about 1.2 eV off. The work and the dipole are unchecked. About a fifth of the library was added after this comparison: most of its magnets, ordered alloys and semimetals, every crystal of over 24 atoms, and those with Pr, Nd or a noble gas.", "properties": {"valence offset": {"bar": "missed, with a mean error in a change of 0.92 eV, against a bar of 0.35 and 1.76 for predicting no change", "least_change_taken_as_resolved": "0.95 eV"}, "conduction offset": {"bar": "missed, with a mean error in a change of 0.70 eV, against a bar of 0.35 and 1.42 for predicting no change", "least_change_taken_as_resolved": "0.95 eV"}}}, "known_limit": "Our DFT code often warns that a k-mesh, which is shifted off Γ, lacks the crystal's symmetry. For 107 bulk crystals with that warning, the HSE06 gaps were within 0.1 eV of VASP's. Its effect on the slabs is untested.", "warnings": ["Nothing tests how far the two crystals would react in time, or whether this interface could be grown. Other faces, endings or oxygen contents can give very different values."], "substrate": {"formula": "CdSiAs2", "space_group": "I-42d", "lattice_lengths_A": [5.9, 5.9, 10.918], "face": "(110)", "cells_in_the_ending": 1, "outer_planes_before_relaxing": "CdSiAs, As at 0.3 Å, CdSiAs at 2.2 Å, As at 2.4 Å", "on_the_relaxed_bare_face": "each element's outermost atom lies at a depth of 0.0 Å for As, 0.9 Å for Cd and 1.0 Å for Si", "hse06_gap_eV": 1.45, "r2scan_rvv10_gap_without_spin_orbit_coupling_eV": 1.13, "spin_orbit_coupling_included": true, "bare_ionisation_energy_eV": 5.32, "bare_electron_affinity_eV": 3.87}, "film": {"formula": "Na2Se", "space_group": "Fm-3m", "lattice_lengths_A": [6.736, 6.736, 6.736], "face": "(111)", "cells_in_the_ending": 1, "outer_planes_before_relaxing": "Na, Se at 1.0 Å, Na at 1.9 Å", "on_the_relaxed_bare_face": "each element's outermost atom lies at a depth of 0.0 Å for Na and 0.9 Å for Se", "note": "The lattice lengths are the unstrained crystal's, and the bare levels the strained film's.", "hse06_gap_eV": 2.95, "r2scan_rvv10_gap_without_spin_orbit_coupling_eV": 2.66, "spin_orbit_coupling_included": true, "bare_ionisation_energy_eV": 4.42, "bare_electron_affinity_eV": 1.47}, "fit": "7 cells of Na₂Se(111) on 3 of CdSiAs₂(110), with [1-21] along [1-10], in 136.6 Å² and 237 atoms; the film is strained by +1.1% and −1.8% in the plane and +0.3% along its normal", "values": {"valence_offset_eV": -0.28, "conduction_offset_eV": 1.22, "work_of_separation_J_per_m2": 0.28, "shortest_distance_across_A": 2.8, "interface_dipole_eV": -1.18, "alignment": "straddling (type I), with the lower conduction edge in CdSiAs₂ and the higher valence edge in CdSiAs₂"}, "standard_errors": {}, "definitions": {"valence_offset_eV": "The film's valence edge less the substrate's.", "conduction_offset_eV": "The film's conduction edge less the substrate's.", "work_of_separation_J_per_m2": "The energy to part the interface into two relaxed slabs, with the film still strained.", "shortest_distance_across_A": "The shortest distance between an atom of the substrate and one of the film.", "interface_dipole_eV": "How far joining raises the film's levels against the substrate's, from where a common vacuum level puts them."}, "search": ["the learned potential PET-MAD, with D3's dispersion, relaxed 32 placings, and has a work of separation of 0.36 J/m² for this one", "CdSiAs₂ ends, before relaxing and in one cell of its face, in CdSiAs, As at 0.3 Å, CdSiAs at 2.2 Å, As at 2.4 Å", "Na₂Se ends, before relaxing and in one cell of its face, in Na, Se at 1.0 Å, Na at 1.9 Å"], "other_endings": [], "bonding": "shortest distance across 2.80 Å (Se–Cd, the film's atom first); contacts within 1.17 times their covalent radii and 0.7 Å of both atoms' shortest: Se–Cd 0.7 per nm² at 2.80 Å, Na–As 3.7 per nm² at 2.80–3.15 Å, Na–Cd 0.7 per nm² at 3.43 Å", "structure": {"cell_A": [[5.066, 6.629, 0.0], [-15.546, 6.629, 0.0], [0.0, 0.0, 56.0]], "symbols": "As Cd Si As As Cd Si As As Cd Si As As Cd Si As As Cd Si As As Cd Si As As Cd Si As As Cd Si As As Cd Si As As Cd Si As As Cd Si As As Cd Si As As Cd Si As As Cd Si As As Cd Si As As Cd Si As As Cd Si As As Cd Si As As Cd Si As As Cd Si As As Cd Si As As Cd Si As As Cd Si As As Cd Si As As Cd Si As As Cd Si As As Cd Si As As Cd Si As As Cd Si As As Cd Si As As Cd Si As As Cd Si As As Cd Si As Na Se Na Na Se Na Na Se Na Na Se Na Na Se Na Na Se Na Na Se Na Na Se Na Na Se Na Na Se Na Na Se Na Na Se Na Na Se Na Na Se Na Na Se Na Na Se Na Na Se Na Na Se Na Na Se Na Na Se Na Na Se Na Na Se Na Na Se Na Na Se Na Na Se Na Na Se Na Na Se Na Na Se Na Na Se Na Na Se Na Na Se Na Na Se Na Na Se Na Na Se Na Na Se Na", "substrate_atoms": 132, "positions_from_the_learned_potential_A": [[-11.06, 6.02, 7.27], [-6.46, 10.22, 8.16], [-9.18, 6.77, 8.22], [-8.86, 9.07, 7.76], [-9.47, 12.35, 9.65], [-12.01, 6.61, 9.74], [-7.81, 3.35, 9.81], [-4.97, 9.23, 10.07], [-8.43, 9.27, 11.76], [-8.66, 6.65, 11.94], [-6.17, 9.94, 11.95], [-11.12, 5.67, 12.08], [-5.16, 8.98, 13.85], [-9.58, 9.94, 14.02], [-5.24, 6.63, 14.02], [-9.29, 12.56, 14.19], [-10.92, 5.93, 15.93], [-6.14, 9.94, 16.1], [-8.68, 6.63, 16.1], [-8.6, 8.98, 16.27], [-9.5, 12.3, 18.02], [-5.24, 6.63, 18.19], [-9.58, 9.94, 18.19], [-4.96, 9.25, 18.36], [-8.39, 9.25, 20.11], [-8.68, 6.63, 20.27], [-6.14, 9.94, 20.27], [-11.13, 5.67, 20.44], [-5.16, 8.98, 22.19], [-9.58, 9.94, 22.36], [-5.24, 6.63, 22.36], [-9.29, 12.56, 22.53], [-10.89, 5.91, 24.27], [-6.13, 9.91, 24.45], [-8.65, 6.65, 24.48], [-8.61, 9.0, 24.61], [-9.47, 12.29, 26.32], [-12.03, 6.5, 26.55], [-9.63, 9.93, 26.53], [-5.0, 9.24, 26.78], [-8.51, 9.41, 28.52], [-8.84, 6.7, 28.91], [-6.44, 10.43, 28.16], [-11.37, 5.86, 29.04], [2.68, 6.02, 7.27], [2.22, 3.59, 8.16], [4.56, 6.77, 8.22], [-0.19, 2.44, 7.76], [-0.79, 5.72, 9.65], [1.73, 6.61, 9.74], [-9.61, 9.98, 9.81], [-11.84, 9.23, 10.07], [0.25, 2.64, 11.76], [-15.53, 6.65, 11.94], [2.5, 3.31, 11.95], [2.62, 5.67, 12.08], [-12.03, 8.98, 13.85], [-0.9, 3.31, 14.02], [-12.11, 6.63, 14.02], [-0.62, 5.93, 14.19], [2.82, 5.93, 15.93], [2.53, 3.31, 16.1], [5.07, 6.63, 16.1], [0.08, 2.35, 16.27], [-0.82, 5.67, 18.02], [-12.11, 6.63, 18.19], [-0.9, 3.31, 18.19], [-11.83, 9.25, 18.36], [0.28, 2.62, 20.11], [5.07, 6.63, 20.27], [2.53, 3.31, 20.27], [2.61, 5.67, 20.44], [-12.03, 8.98, 22.19], [-0.9, 3.31, 22.36], [-12.11, 6.63, 22.36], [-0.62, 5.93, 22.53], [2.85, 5.89, 24.24], [-13.02, 9.9, 24.44], [-15.53, 6.64, 24.43], [0.06, 2.36, 24.61], [-0.79, 5.67, 26.25], [1.65, 6.58, 26.45], [-0.93, 3.33, 26.54], [-11.87, 9.16, 26.73], [0.13, 2.81, 28.6], [-0.38, 0.2, 28.2], [2.27, 3.72, 28.14], [2.39, 5.84, 28.88], [-4.19, 6.02, 7.27], [-4.65, 3.59, 8.16], [-2.31, 6.77, 8.22], [-1.99, 9.07, 7.76], [-7.66, 5.72, 9.65], [-5.14, 6.61, 9.74], [-0.94, 3.35, 9.81], [-3.17, 2.6, 10.07], [-1.56, 9.27, 11.76], [-1.79, 6.65, 11.94], [-4.37, 3.31, 11.95], [-4.25, 5.67, 12.08], [-3.36, 2.35, 13.85], [-2.71, 9.94, 14.02], [1.63, 6.63, 14.02], [-7.49, 5.93, 14.19], [-4.05, 5.93, 15.93], [-4.34, 3.31, 16.1], [-1.8, 6.63, 16.1], [-1.72, 8.98, 16.27], [-7.69, 5.67, 18.02], [1.63, 6.63, 18.19], [-2.71, 9.94, 18.19], [-3.15, 2.62, 18.36], [-1.52, 9.25, 20.11], [-1.8, 6.63, 20.27], [-4.34, 3.31, 20.27], [-4.26, 5.67, 20.44], [-3.36, 2.35, 22.19], [-2.71, 9.94, 22.36], [1.63, 6.63, 22.36], [-7.49, 5.93, 22.53], [-4.08, 5.96, 24.31], [-4.36, 3.34, 24.4], [-1.83, 6.67, 24.41], [-1.76, 9.03, 24.64], [-7.76, 5.75, 26.51], [-5.27, 6.57, 26.62], [-7.82, 3.39, 26.58], [-3.18, 2.59, 26.69], [-6.68, 2.9, 28.63], [-1.98, 6.91, 28.18], [-4.53, 3.75, 28.15], [-4.19, 5.8, 28.97], [2.32, 5.2, 48.73], [-10.52, 11.52, 47.85], [-12.2, 9.32, 46.82], [-10.54, 11.51, 44.9], [-12.21, 9.31, 43.92], [2.33, 5.21, 42.94], [-12.22, 9.3, 41.0], [2.32, 5.21, 40.02], [-10.52, 11.53, 39.04], [2.31, 5.2, 37.1], [-10.52, 11.52, 36.12], [-12.22, 9.32, 35.12], [-10.5, 11.55, 33.24], [-12.21, 9.29, 32.24], [2.29, 5.2, 31.58], [-1.4, 8.04, 48.73], [1.31, 7.73, 47.85], [-0.37, 5.54, 46.82], [1.29, 7.72, 44.9], [-0.38, 5.52, 43.92], [-1.39, 8.06, 42.94], [-0.39, 5.51, 41.0], [-1.4, 8.05, 40.02], [1.31, 7.74, 39.04], [-1.41, 8.04, 37.1], [1.3, 7.73, 36.12], [-0.38, 5.54, 35.12], [1.33, 7.75, 33.18], [-0.42, 5.55, 32.26], [-1.38, 8.08, 31.36], [-2.08, 3.31, 48.73], [0.63, 3.0, 47.85], [-1.04, 0.8, 46.82], [0.62, 2.98, 44.9], [-1.06, 0.79, 43.92], [-2.07, 3.32, 42.94], [-1.07, 0.78, 41.0], [-2.07, 3.31, 40.02], [0.64, 3.0, 39.04], [-2.08, 3.3, 37.1], [0.63, 3.0, 36.12], [-1.05, 0.81, 35.12], [0.59, 2.96, 33.17], [-1.0, 0.78, 32.2], [-1.99, 3.37, 31.1], [-5.12, 10.88, 48.73], [-7.48, 3.94, 47.85], [-4.09, 8.38, 46.82], [-7.49, 3.93, 44.9], [-4.1, 8.36, 43.92], [-5.11, 10.9, 42.94], [-4.11, 8.35, 41.0], [-5.12, 10.89, 40.02], [-7.47, 3.95, 39.04], [-5.12, 10.88, 37.1], [-7.48, 3.94, 36.12], [-4.09, 8.37, 35.12], [-7.49, 3.92, 33.13], [-4.12, 8.38, 32.24], [-5.18, 10.79, 31.22], [-5.79, 6.15, 48.73], [-3.08, 5.84, 47.85], [-4.76, 3.64, 46.82], [-3.1, 5.82, 44.9], [-4.78, 3.63, 43.92], [-5.78, 6.16, 42.94], [-4.78, 3.62, 41.0], [-5.79, 6.15, 40.02], [-3.08, 5.85, 39.04], [-5.8, 6.14, 37.1], [-3.09, 5.84, 36.12], [-4.76, 3.63, 35.14], [-3.09, 5.8, 33.19], [-4.75, 3.6, 32.28], [-5.72, 6.13, 31.32], [-13.9, 7.09, 48.73], [-11.19, 6.79, 47.85], [-7.8, 11.22, 46.82], [-11.21, 6.77, 44.9], [-7.82, 11.2, 43.92], [-13.89, 7.11, 42.94], [-7.83, 11.19, 41.0], [-13.9, 7.1, 40.02], [-11.19, 6.79, 39.04], [-13.91, 7.09, 37.1], [-11.2, 6.78, 36.12], [-7.81, 11.22, 35.19], [-11.2, 6.78, 33.14], [-7.81, 11.2, 32.38], [-13.78, 7.06, 31.2], [-9.51, 8.99, 48.73], [-6.8, 8.68, 47.85], [-8.48, 6.48, 46.82], [-6.82, 8.66, 44.9], [-8.49, 6.47, 43.92], [-9.5, 9.0, 42.94], [-8.5, 6.46, 41.0], [-9.51, 8.99, 40.02], [-6.8, 8.69, 39.04], [-9.52, 8.98, 37.1], [-6.81, 8.68, 36.12], [-8.49, 6.48, 35.16], [-6.82, 8.68, 33.17], [-8.49, 6.51, 31.77], [-9.58, 9.26, 31.24]], "relaxed_positions_A": [[-11.06, 6.02, 7.27], [-6.46, 10.22, 8.16], [-9.18, 6.77, 8.22], [-8.86, 9.07, 7.76], [-9.47, 12.35, 9.65], [-12.01, 6.61, 9.74], [-7.81, 3.35, 9.81], [-4.97, 9.23, 10.07], [-8.43, 9.27, 11.76], [-8.66, 6.65, 11.94], [-6.17, 9.94, 11.95], [-11.12, 5.67, 12.08], [-5.16, 8.98, 13.85], [-9.58, 9.94, 14.02], [-5.24, 6.63, 14.02], [-9.29, 12.56, 14.19], [-10.92, 5.93, 15.93], [-6.14, 9.94, 16.1], [-8.68, 6.63, 16.1], [-8.6, 8.98, 16.27], [-9.5, 12.3, 18.02], [-5.24, 6.63, 18.19], [-9.58, 9.94, 18.19], [-4.96, 9.25, 18.36], [-8.39, 9.25, 20.11], [-8.68, 6.63, 20.27], [-6.14, 9.94, 20.27], [-11.13, 5.67, 20.44], [-5.16, 8.98, 22.19], [-9.58, 9.94, 22.36], [-5.24, 6.63, 22.36], [-9.29, 12.56, 22.53], [-10.9, 5.91, 24.27], [-6.15, 9.9, 24.46], [-8.65, 6.64, 24.48], [-8.62, 8.99, 24.6], [-9.49, 12.3, 26.34], [-12.05, 6.51, 26.55], [-9.62, 9.94, 26.53], [-4.98, 9.23, 26.78], [-8.51, 9.43, 28.51], [-8.84, 6.71, 28.96], [-6.46, 10.48, 28.08], [-11.39, 5.86, 29.06], [2.68, 6.02, 7.27], [2.22, 3.59, 8.16], [4.56, 6.77, 8.22], [-0.19, 2.44, 7.76], [-0.79, 5.72, 9.65], [1.73, 6.61, 9.74], [-9.61, 9.98, 9.81], [-11.84, 9.23, 10.07], [0.25, 2.64, 11.76], [-15.53, 6.65, 11.94], [2.5, 3.31, 11.95], [2.62, 5.67, 12.08], [-12.03, 8.98, 13.85], [-0.9, 3.31, 14.02], [-12.11, 6.63, 14.02], [-0.62, 5.93, 14.19], [2.82, 5.93, 15.93], [2.53, 3.31, 16.1], [5.07, 6.63, 16.1], [0.08, 2.35, 16.27], [-0.82, 5.67, 18.02], [-12.11, 6.63, 18.19], [-0.9, 3.31, 18.19], [-11.83, 9.25, 18.36], [0.28, 2.62, 20.11], [5.07, 6.63, 20.27], [2.53, 3.31, 20.27], [2.61, 5.67, 20.44], [-12.03, 8.98, 22.19], [-0.9, 3.31, 22.36], [-12.11, 6.63, 22.36], [-0.62, 5.93, 22.53], [2.85, 5.9, 24.24], [-13.03, 9.9, 24.45], [-15.53, 6.64, 24.44], [0.05, 2.36, 24.61], [-0.8, 5.68, 26.27], [1.65, 6.57, 26.46], [-0.92, 3.34, 26.55], [-11.86, 9.16, 26.72], [0.15, 2.84, 28.6], [-0.38, 0.23, 28.27], [2.28, 3.74, 28.12], [2.39, 5.84, 28.89], [-4.19, 6.02, 7.27], [-4.65, 3.59, 8.16], [-2.31, 6.77, 8.22], [-1.99, 9.07, 7.76], [-7.66, 5.72, 9.65], [-5.14, 6.61, 9.74], [-0.94, 3.35, 9.81], [-3.17, 2.6, 10.07], [-1.56, 9.27, 11.76], [-1.79, 6.65, 11.94], [-4.37, 3.31, 11.95], [-4.25, 5.67, 12.08], [-3.36, 2.35, 13.85], [-2.71, 9.94, 14.02], [1.63, 6.63, 14.02], [-7.49, 5.93, 14.19], [-4.05, 5.93, 15.93], [-4.34, 3.31, 16.1], [-1.8, 6.63, 16.1], [-1.72, 8.98, 16.27], [-7.69, 5.67, 18.02], [1.63, 6.63, 18.19], [-2.71, 9.94, 18.19], [-3.15, 2.62, 18.36], [-1.52, 9.25, 20.11], [-1.8, 6.63, 20.27], [-4.34, 3.31, 20.27], [-4.26, 5.67, 20.44], [-3.36, 2.35, 22.19], [-2.71, 9.94, 22.36], [1.63, 6.63, 22.36], [-7.49, 5.93, 22.53], [-4.08, 5.97, 24.31], [-4.38, 3.34, 24.41], [-1.83, 6.67, 24.41], [-1.76, 9.03, 24.64], [-7.79, 5.76, 26.51], [-5.29, 6.57, 26.63], [-7.8, 3.39, 26.58], [-3.16, 2.58, 26.69], [-6.68, 2.93, 28.62], [-2.0, 6.93, 28.21], [-4.54, 3.78, 28.11], [-4.22, 5.81, 28.98], [2.33, 5.2, 48.74], [-10.51, 11.52, 47.86], [-12.19, 9.32, 46.83], [-10.53, 11.5, 44.91], [-12.2, 9.31, 43.93], [2.34, 5.21, 42.95], [-12.21, 9.3, 41.01], [2.33, 5.2, 40.03], [-10.51, 11.52, 39.05], [2.32, 5.19, 37.11], [-10.51, 11.52, 36.13], [-12.21, 9.32, 35.14], [-10.48, 11.54, 33.25], [-12.21, 9.28, 32.22], [2.29, 5.18, 31.6], [-1.39, 8.04, 48.74], [1.32, 7.73, 47.86], [-0.36, 5.53, 46.83], [1.3, 7.71, 44.91], [-0.38, 5.52, 43.93], [-1.38, 8.05, 42.95], [-0.38, 5.51, 41.01], [-1.39, 8.04, 40.03], [1.32, 7.74, 39.05], [-1.4, 8.03, 37.11], [1.31, 7.73, 36.13], [-0.37, 5.54, 35.14], [1.34, 7.75, 33.2], [-0.42, 5.54, 32.25], [-1.38, 8.07, 31.39], [-2.07, 3.3, 48.74], [0.64, 2.99, 47.86], [-1.03, 0.8, 46.83], [0.62, 2.98, 44.91], [-1.05, 0.78, 43.93], [-2.06, 3.32, 42.95], [-1.06, 0.77, 41.01], [-2.06, 3.31, 40.03], [0.65, 3.0, 39.05], [-2.07, 3.3, 37.11], [0.64, 2.99, 36.13], [-1.04, 0.8, 35.13], [0.59, 2.95, 33.19], [-0.99, 0.77, 32.14], [-2.0, 3.36, 31.11], [-5.11, 10.88, 48.74], [-7.47, 3.94, 47.86], [-4.08, 8.37, 46.83], [-7.49, 3.93, 44.91], [-4.09, 8.36, 43.93], [-5.1, 10.89, 42.95], [-4.1, 8.35, 41.01], [-5.11, 10.89, 40.03], [-7.46, 3.95, 39.05], [-5.12, 10.87, 37.11], [-7.47, 3.94, 36.13], [-4.08, 8.36, 35.15], [-7.48, 3.91, 33.16], [-4.1, 8.35, 32.28], [-5.16, 10.75, 31.24], [-5.78, 6.14, 48.74], [-3.07, 5.83, 47.86], [-4.75, 3.64, 46.83], [-3.09, 5.82, 44.91], [-4.77, 3.62, 43.93], [-5.77, 6.16, 42.95], [-4.78, 3.61, 41.01], [-5.78, 6.15, 40.03], [-3.07, 5.84, 39.05], [-5.79, 6.14, 37.11], [-3.08, 5.83, 36.13], [-4.75, 3.63, 35.15], [-3.08, 5.79, 33.23], [-4.74, 3.6, 32.25], [-5.72, 6.14, 31.34], [-13.89, 7.09, 48.74], [-11.18, 6.78, 47.86], [-7.79, 11.21, 46.83], [-11.2, 6.77, 44.91], [-7.81, 11.2, 43.93], [-13.88, 7.1, 42.95], [-7.82, 11.19, 41.01], [-13.89, 7.1, 40.03], [-11.18, 6.79, 39.05], [-13.9, 7.09, 37.11], [-11.19, 6.78, 36.13], [-7.8, 11.22, 35.2], [-11.19, 6.77, 33.16], [-7.78, 11.2, 32.36], [-13.77, 7.04, 31.2], [-9.5, 8.98, 48.74], [-6.79, 8.68, 47.86], [-8.47, 6.48, 46.83], [-6.81, 8.66, 44.91], [-8.49, 6.47, 43.93], [-9.49, 9.0, 42.95], [-8.49, 6.46, 41.01], [-9.5, 8.99, 40.03], [-6.79, 8.68, 39.05], [-9.51, 8.98, 37.11], [-6.8, 8.68, 36.13], [-8.48, 6.48, 35.23], [-6.81, 8.68, 33.2], [-8.5, 6.51, 31.72], [-9.57, 9.27, 31.23]], "largest_force_eV_per_A": 0.071}, "run_times": ["structure search with the learned potential PET-MAD and D3 (237 atoms): 323 s on 16 vCPUs (Intel Xeon).", "r²SCAN+rVV10 potentials and edges of a bulk crystal in our DFT code, 2 runs (3 to 8 atoms): 4 to 9 s each on 16 vCPUs (AMD EPYC, Intel Xeon).", "HSE06 band edges of a bulk crystal in our DFT code, 2 runs (3 to 8 atoms): 5 to 12 s each on 16 vCPUs (AMD EPYC).", "r²SCAN+rVV10 relaxation of a slab in our DFT code, 3 runs (105 to 237 atoms): 51 to 826 s each on 16 vCPUs (AMD EPYC).", "r²SCAN+rVV10 single point of a slab in our DFT code (237 atoms): 384 s on 60 vCPUs (AMD EPYC).", "r²SCAN+rVV10 single point of a slab in our DFT code, 2 runs (105 to 132 atoms): 89 to 355 s each on 16 vCPUs (AMD EPYC, Intel Xeon)."]}